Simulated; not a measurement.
{"material": "Pcca BiGaO₃(001) on I4/mmm CaO₂(001)", "family": "junctions of semiconductors and insulators", "design": {"substrate": "CaO2", "film": "BiGaO3", "fit": 1}, "method": "One abrupt interface between two stoichiometric slabs in vacuum, at 0 K, with the film strained to the substrate. Indices are on the axes of each space group's standard setting. Each crystal was relaxed beforehand in r²SCAN+rVV10 in VASP. The learned potential PET-MAD ranked its faces and endings, and with D3 chose the arrangement, and but for magnetic metals and some other magnets set the film's thinning and inner displacements and each slab's far face, which DFT holds as they are. r²SCAN+rVV10 in our DFT code (PAW, 480 eV, dipole correction) relaxed up to 6 Å on each side of the interface, and the same atoms of each slab alone, for up to three pairs of endings. The values are those of the pair with the highest work of separation less the cost of its two cuts, which is the potential's less what the bare slabs gain in DFT. Band edges are those of the unstrained bulk crystals in HSE06, plus any spin–orbit shift from r²SCAN in VASP, lined up by the atoms' potentials in each slab's middle, and followed to the interface along any field there.", "check_against_measurements": {"summary": "The valence offsets were compared with published measurements on 103 pairs, whatever face was measured, and the conduction offsets on 40, many of them derived from measured gaps. They were 0.91 and 0.93 eV off (root mean square). Half of the valence offsets were within 0.38 eV, but 19 missed by over 1 eV, and the worst by 3.9 eV. Sorted afterwards, those with a face that is said to be made neutral by a partly filled plane, or with a warning of a field, did no better than predicting no change, and those with a gap of over 6 eV were about 1.2 eV off. The work and the dipole are unchecked. About a fifth of the library was added after this comparison: most of its magnets, ordered alloys and semimetals, every crystal of over 24 atoms, and those with Pr, Nd or a noble gas.", "properties": {"valence offset": {"bar": "missed, with a mean error in a change of 0.92 eV, against a bar of 0.35 and 1.76 for predicting no change", "least_change_taken_as_resolved": "0.95 eV"}, "conduction offset": {"bar": "missed, with a mean error in a change of 0.70 eV, against a bar of 0.35 and 1.42 for predicting no change", "least_change_taken_as_resolved": "0.95 eV"}}}, "known_limit": "Our DFT code often warns that a k-mesh, which is shifted off Γ, lacks the crystal's symmetry. For 107 bulk crystals with that warning, the HSE06 gaps were within 0.1 eV of VASP's. Its effect on the slabs is untested.", "warnings": ["Nothing tests how far the two crystals would react in time, or whether this interface could be grown. Other faces, endings or oxygen contents can give very different values."], "caution": "Some of these results are doubtful; see the notes after them.", "substrate": {"formula": "CaO2", "space_group": "I4/mmm", "lattice_lengths_A": [3.273, 3.273, 6.634], "face": "(001)", "cells_in_the_ending": 1, "outer_planes_before_relaxing": "O, Ca at 0.8 Å, O at 1.5 Å", "on_the_relaxed_bare_face": "each element's outermost atom lies at a depth of 0.0 Å for O and 0.8 Å for Ca", "hse06_gap_eV": 5.11, "r2scan_rvv10_gap_without_spin_orbit_coupling_eV": 3.51, "spin_orbit_coupling_included": false, "bare_ionisation_energy_eV": 6.44, "bare_electron_affinity_eV": 1.33}, "film": {"formula": "BiGaO3", "space_group": "Pcca", "lattice_lengths_A": [5.413, 5.143, 9.878], "face": "(001)", "cells_in_the_ending": 1, "outer_planes_before_relaxing": "O, BiGa at 1.2 Å, O₂ at 2.0 Å, O₂ at 3.0 Å (the cut goes through a plane of O₂, and leaves it partly filled, with O)", "on_the_relaxed_bare_face": "each element's outermost atom lies at a depth of 0.0 Å for O, 1.0 Å for Bi and 1.4 Å for Ga", "note": "The lattice lengths are the unstrained crystal's, and the bare levels the strained film's.", "hse06_gap_eV": 2.94, "r2scan_rvv10_gap_without_spin_orbit_coupling_eV": 2.34, "spin_orbit_coupling_included": true, "bare_ionisation_energy_eV": 7.03, "bare_electron_affinity_eV": 4.09}, "fit": "2 cells of BiGaO₃(001) on 5 of CaO₂(001), with [110] along [120], in 53.6 Å² and 170 atoms; the film is strained by +0.6% and −4.4% in the plane and +1.8% along its normal", "values": {"valence_offset_eV": -0.27, "conduction_offset_eV": -2.44, "work_of_separation_J_per_m2": 0.55, "shortest_distance_across_A": 2.31, "interface_dipole_eV": 0.31, "alignment": "staggered (type II), with the lower conduction edge in BiGaO₃ and the higher valence edge in CaO₂"}, "standard_errors": {}, "definitions": {"valence_offset_eV": "The film's valence edge less the substrate's.", "conduction_offset_eV": "The film's conduction edge less the substrate's.", "work_of_separation_J_per_m2": "The energy to part the interface into two relaxed slabs, with the film still strained.", "shortest_distance_across_A": "The shortest distance between an atom of the substrate and one of the film.", "interface_dipole_eV": "How far joining raises the film's levels against the substrate's, from where a common vacuum level puts them."}, "search": ["the learned potential PET-MAD, with D3's dispersion, relaxed 32 placings, and has a work of separation of 0.54 J/m² for this one", "CaO₂ ends, before relaxing and in one cell of its face, in O, Ca at 0.8 Å, O at 1.5 Å", "BiGaO₃ ends, before relaxing and in one cell of its face, in O, BiGa at 1.2 Å, O₂ at 2.0 Å, O₂ at 3.0 Å (the cut goes through a plane of O₂, and leaves it partly filled, with O)"], "other_endings": [], "bonding": "shortest distance across 2.31 Å (O–Ca, the film's atom first); contacts within 1.17 times their covalent radii and 0.7 Å of both atoms' shortest: O–Ca 3.7 per nm² at 2.31–2.37 Å", "structure": {"cell_A": [[3.273, 6.546, 0.0], [-6.546, 3.273, 0.0], [0.0, 0.0, 53.76]], "symbols": "O Ca O O Ca O O Ca O O Ca O O Ca O O Ca O O Ca O O Ca O O Ca O O Ca O O Ca O O Ca O O Ca O O Ca O O Ca O O Ca O O Ca O O Ca O O Ca O O Ca O O Ca O O Ca O O Ca O O Ca O O Ca O O Ca O O Ca O O Ca O O Ca O O Ca O O Ga Bi O O O O Bi Ga O O Ga Bi O O O O Bi Ga O O Ga Bi O O O O Bi Ga O O Ga Bi O O O O Bi Ga O O Ga Bi O O O O Bi Ga O O Ga Bi O O O O Bi Ga O O Ga Bi O O O O Bi Ga O O Ga Bi O O O O Bi Ga O", "substrate_atoms": 90, "positions_from_the_learned_potential_A": [[-3.28, 3.26, 6.98], [-1.64, 4.9, 7.8], [-3.27, 3.27, 8.49], [-1.65, 4.91, 10.34], [-3.28, 3.27, 11.1], [-1.64, 4.91, 11.84], [-3.27, 3.27, 13.65], [-1.64, 4.91, 14.41], [-3.27, 3.27, 15.16], [-1.64, 4.91, 16.97], [-3.27, 3.27, 17.72], [-1.64, 4.91, 18.47], [-3.27, 3.27, 20.29], [-1.65, 4.9, 21.05], [-3.31, 3.22, 21.78], [-1.69, 4.97, 23.61], [-3.31, 3.29, 24.27], [-1.54, 4.81, 25.09], [-3.28, 6.54, 6.98], [-1.64, 8.18, 7.8], [-3.27, 6.54, 8.49], [-1.65, 8.19, 10.34], [-3.28, 6.55, 11.1], [-1.64, 8.18, 11.84], [-3.27, 6.55, 13.65], [-1.64, 8.18, 14.41], [-3.27, 6.55, 15.16], [-1.64, 8.18, 16.97], [-3.27, 6.55, 17.72], [-1.64, 8.18, 18.47], [-3.27, 6.55, 20.29], [-1.65, 8.16, 20.98], [-3.26, 6.52, 21.79], [-1.73, 8.12, 23.97], [-3.25, 6.47, 24.8], [-1.42, 8.21, 25.45], [-3.28, 9.81, 6.98], [-4.91, 4.9, 7.8], [-3.27, 9.81, 8.49], [-4.92, 4.91, 10.34], [3.26, 6.55, 11.1], [-4.91, 4.91, 11.84], [0.0, 0.0, 13.65], [-4.91, 4.91, 14.41], [0.0, 0.0, 15.16], [-4.91, 4.91, 16.97], [0.0, 0.0, 17.72], [-4.91, 4.91, 18.47], [0.0, 0.0, 20.29], [-4.9, 4.89, 21.01], [-3.24, 9.79, 21.79], [-5.0, 4.86, 23.81], [-3.27, 9.77, 24.83], [-4.87, 4.86, 25.31], [-0.0, 3.26, 6.98], [1.63, 4.9, 7.8], [-0.0, 3.27, 8.49], [1.62, 4.91, 10.34], [-0.01, 3.27, 11.1], [1.64, 4.91, 11.84], [0.0, 3.27, 13.65], [1.64, 4.91, 14.41], [0.0, 3.27, 15.16], [1.64, 4.91, 16.97], [0.0, 3.27, 17.72], [1.64, 4.91, 18.47], [0.0, 3.27, 20.29], [1.67, 4.9, 21.05], [0.06, 3.26, 21.78], [1.68, 4.94, 23.78], [-0.03, 3.28, 24.12], [1.58, 4.81, 25.28], [-0.0, 6.54, 6.98], [-1.64, 1.63, 7.8], [-0.0, 6.54, 8.49], [-1.65, 1.64, 10.34], [-0.01, 6.55, 11.1], [-1.64, 1.64, 11.84], [0.0, 6.55, 13.65], [-1.64, 1.64, 14.41], [0.0, 6.55, 15.16], [-1.64, 1.64, 16.97], [0.0, 6.55, 17.72], [-1.64, 1.64, 18.47], [0.0, 6.55, 20.29], [-1.62, 1.6, 21.08], [-0.01, 6.48, 21.78], [-1.82, 1.78, 23.46], [0.03, 6.54, 24.27], [-1.59, 1.63, 24.93], [-3.19, 2.92, 46.78], [-2.22, 2.24, 45.42], [-0.05, 5.14, 45.79], [-0.54, 2.91, 45.14], [0.64, 7.1, 44.77], [-3.48, 3.04, 44.14], [-1.35, 5.36, 43.64], [0.6, 2.55, 43.3], [-2.69, 4.28, 43.01], [-1.69, 3.09, 41.93], [1.01, 6.75, 41.88], [-1.96, 1.67, 40.77], [-0.32, 4.95, 40.56], [-0.39, 1.35, 39.87], [-3.53, 2.0, 39.87], [-4.34, 4.45, 38.91], [-1.21, 3.8, 38.91], [0.49, 2.49, 38.22], [-2.78, 4.13, 38.01], [-3.06, 2.67, 36.87], [-0.87, 0.67, 36.87], [-1.96, 1.68, 35.74], [-0.32, 4.95, 35.53], [-0.88, 2.88, 34.85], [0.25, 7.03, 34.84], [-3.84, 2.93, 33.88], [-1.7, 5.33, 33.87], [0.5, 2.5, 33.19], [-2.78, 4.13, 32.98], [-1.66, 3.14, 31.84], [1.09, 6.71, 31.78], [-2.12, 1.72, 30.75], [-0.42, 4.85, 30.38], [-0.77, 1.24, 29.55], [-0.58, 8.41, 30.18], [-4.61, 4.2, 28.66], [-1.52, 3.68, 28.81], [0.32, 2.36, 27.89], [-2.9, 4.78, 28.34], [-0.49, 0.57, 27.01], [1.72, 4.55, 46.78], [-3.85, 7.15, 45.42], [-4.96, 3.5, 45.79], [-2.18, 7.82, 45.14], [-4.27, 5.47, 44.77], [1.43, 4.68, 44.14], [-6.26, 3.72, 43.64], [-1.03, 7.46, 43.3], [2.22, 5.92, 43.01], [-3.33, 8.0, 41.93], [-3.9, 5.11, 41.88], [-3.6, 6.58, 40.77], [-5.23, 3.31, 40.56], [-2.03, 6.26, 39.87], [1.38, 3.63, 39.87], [0.57, 6.09, 38.91], [-2.85, 8.71, 38.91], [-1.14, 7.4, 38.22], [2.13, 5.76, 38.01], [1.85, 4.31, 36.87], [-2.5, 5.58, 36.87], [-3.6, 6.59, 35.74], [-5.23, 3.32, 35.53], [-2.52, 7.78, 34.85], [-4.66, 5.39, 34.84], [1.07, 4.57, 33.88], [-0.06, 0.42, 33.87], [-1.14, 7.41, 33.19], [2.13, 5.77, 32.98], [-3.28, 8.02, 31.92], [-3.85, 5.11, 31.8], [-3.72, 6.69, 30.72], [-5.35, 3.35, 30.57], [-2.3, 6.1, 29.67], [1.14, 3.37, 29.97], [0.27, 5.95, 28.59], [-3.22, 8.49, 29.19], [-1.52, 7.52, 28.06], [2.03, 6.28, 28.4], [-2.91, 6.14, 27.13]], "relaxed_positions_A": [[-3.28, 3.26, 6.98], [-1.64, 4.9, 7.8], [-3.27, 3.27, 8.49], [-1.65, 4.91, 10.34], [-3.28, 3.27, 11.1], [-1.64, 4.91, 11.84], [-3.27, 3.27, 13.65], [-1.64, 4.91, 14.41], [-3.27, 3.27, 15.16], [-1.64, 4.91, 16.97], [-3.27, 3.27, 17.72], [-1.64, 4.91, 18.47], [-3.27, 3.27, 20.29], [-1.65, 4.9, 21.07], [-3.32, 3.25, 21.78], [-1.7, 4.97, 23.58], [-3.31, 3.3, 24.24], [-1.55, 4.83, 25.06], [-3.28, 6.54, 6.98], [-1.64, 8.18, 7.8], [-3.27, 6.54, 8.49], [-1.65, 8.19, 10.34], [-3.28, 6.55, 11.1], [-1.64, 8.18, 11.84], [-3.27, 6.55, 13.65], [-1.64, 8.18, 14.41], [-3.27, 6.55, 15.16], [-1.64, 8.18, 16.97], [-3.27, 6.55, 17.72], [-1.64, 8.18, 18.47], [-3.27, 6.55, 20.29], [-1.65, 8.17, 20.95], [-3.26, 6.54, 21.79], [-1.73, 8.15, 23.97], [-3.27, 6.48, 24.78], [-1.43, 8.18, 25.45], [-3.28, 9.81, 6.98], [-4.91, 4.9, 7.8], [-3.27, 9.81, 8.49], [-4.92, 4.91, 10.34], [3.26, 6.55, 11.1], [-4.91, 4.91, 11.84], [0.0, 0.0, 13.65], [-4.91, 4.91, 14.41], [0.0, 0.0, 15.16], [-4.91, 4.91, 16.97], [0.0, 0.0, 17.72], [-4.91, 4.91, 18.47], [0.0, 0.0, 20.29], [-4.9, 4.9, 20.99], [-3.23, 9.8, 21.79], [-5.0, 4.88, 23.82], [-3.28, 9.78, 24.8], [-4.86, 4.85, 25.32], [-0.0, 3.26, 6.98], [1.63, 4.9, 7.8], [-0.0, 3.27, 8.49], [1.62, 4.91, 10.34], [-0.01, 3.27, 11.1], [1.64, 4.91, 11.84], [0.0, 3.27, 13.65], [1.64, 4.91, 14.41], [0.0, 3.27, 15.16], [1.64, 4.91, 16.97], [0.0, 3.27, 17.72], [1.64, 4.91, 18.47], [0.0, 3.27, 20.29], [1.68, 4.9, 21.06], [0.07, 3.26, 21.77], [1.68, 4.95, 23.76], [-0.03, 3.29, 24.1], [1.56, 4.82, 25.25], [-0.0, 6.54, 6.98], [-1.64, 1.63, 7.8], [-0.0, 6.54, 8.49], [-1.65, 1.64, 10.34], [-0.01, 6.55, 11.1], [-1.64, 1.64, 11.84], [0.0, 6.55, 13.65], [-1.64, 1.64, 14.41], [0.0, 6.55, 15.16], [-1.64, 1.64, 16.97], [0.0, 6.55, 17.72], [-1.64, 1.64, 18.47], [0.0, 6.55, 20.29], [-1.62, 1.61, 21.1], [-0.01, 6.5, 21.78], [-1.82, 1.78, 23.47], [0.02, 6.55, 24.23], [-1.59, 1.64, 24.94], [-3.17, 2.91, 46.74], [-2.2, 2.23, 45.38], [-0.03, 5.13, 45.75], [-0.53, 2.9, 45.1], [0.65, 7.1, 44.73], [-3.46, 3.03, 44.1], [-1.33, 5.35, 43.6], [0.62, 2.55, 43.26], [-2.67, 4.28, 42.97], [-1.67, 3.09, 41.89], [1.03, 6.74, 41.84], [-1.94, 1.67, 40.73], [-0.3, 4.94, 40.52], [-0.38, 1.34, 39.83], [-3.51, 1.99, 39.83], [-4.33, 4.45, 38.87], [-1.19, 3.8, 38.87], [0.51, 2.48, 38.18], [-2.76, 4.12, 37.97], [-3.04, 2.67, 36.83], [-0.85, 0.66, 36.83], [-1.94, 1.67, 35.7], [-0.3, 4.94, 35.49], [-0.87, 2.87, 34.81], [0.27, 7.02, 34.8], [-3.82, 2.92, 33.84], [-1.68, 5.32, 33.83], [0.51, 2.49, 33.15], [-2.76, 4.13, 32.94], [-1.65, 3.13, 31.81], [1.1, 6.72, 31.75], [-2.11, 1.72, 30.71], [-0.41, 4.85, 30.33], [-0.77, 1.23, 29.51], [-0.57, 8.41, 30.14], [-4.61, 4.21, 28.61], [-1.5, 3.67, 28.78], [0.33, 2.35, 27.85], [-2.88, 4.78, 28.31], [-0.5, 0.57, 26.98], [1.74, 4.55, 46.74], [-3.84, 7.14, 45.38], [-4.94, 3.49, 45.75], [-2.16, 7.81, 45.1], [-4.26, 5.46, 44.73], [1.45, 4.67, 44.1], [-6.24, 3.71, 43.6], [-1.02, 7.46, 43.26], [2.24, 5.91, 42.97], [-3.31, 8.0, 41.89], [-3.88, 5.1, 41.84], [-3.58, 6.58, 40.73], [-5.21, 3.3, 40.52], [-2.01, 6.25, 39.83], [1.4, 3.62, 39.83], [0.58, 6.08, 38.87], [-2.83, 8.7, 38.87], [-1.13, 7.39, 38.18], [2.15, 5.76, 37.97], [1.87, 4.3, 36.83], [-2.49, 5.57, 36.83], [-3.58, 6.58, 35.7], [-5.21, 3.31, 35.49], [-2.5, 7.78, 34.81], [-4.64, 5.38, 34.8], [1.09, 4.56, 33.84], [-0.05, 0.41, 33.83], [-1.12, 7.4, 33.15], [2.15, 5.76, 32.94], [-3.27, 8.01, 31.87], [-3.83, 5.1, 31.77], [-3.71, 6.67, 30.69], [-5.33, 3.34, 30.51], [-2.3, 6.09, 29.62], [1.15, 3.37, 29.95], [0.27, 5.94, 28.54], [-3.2, 8.48, 29.13], [-1.53, 7.51, 27.98], [2.03, 6.28, 28.37], [-2.91, 6.13, 27.1]], "largest_force_eV_per_A": 0.058}, "notes_on_the_results": {"warnings": ["BiGaO₃'s bare levels, and so the dipole, are those of its partly filled plane, and may be far from a real surface's. So may the line-up, where the crystals hardly bond."]}, "run_times": ["structure search with the learned potential PET-MAD and D3 (170 atoms): 548 s on 16 vCPUs (AMD EPYC).", "r²SCAN+rVV10 potentials and edges of a bulk crystal in our DFT code, 2 runs (3 to 20 atoms): 4 to 7 s each on 16 vCPUs (AMD EPYC).", "HSE06 band edges of a bulk crystal in our DFT code (3 atoms): 6 s on 16 vCPUs (AMD EPYC).", "HSE06 band edges of a bulk crystal in our DFT code (20 atoms): 26 s on 60 vCPUs (AMD EPYC).", "r²SCAN+rVV10 relaxation of a slab in our DFT code, 3 runs (80 to 170 atoms): 53 to 359 s each on 16 vCPUs (Intel Xeon).", "r²SCAN+rVV10 single point of a slab in our DFT code, 3 runs (80 to 170 atoms): 74 to 501 s each on 16 vCPUs (Intel Xeon)."]}